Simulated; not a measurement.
{"reaction": "RhH(PF3)3 + CH3OH → RhH2(CH3O)(PF3)3", "what": "Oxidative addition in the gas: the metal inserts into the O–H bond of CH3OH.", "about": "One reaction of two uncharged molecules in the gas. The first is a precursor for atomic layer or chemical vapour deposition, a fragment of one or the product of its earlier exchanges, and the other a co-reactant, etchant, by-product or radical that it may meet. Such reactions run where doses overlap, and are only analogues of those on a surface. The reaction was listed by rule, so the same pair may react faster in another way, and its molecules may never have been made. Each is taken as a monomer, though some, such as BH3 and many of Al's, dimerise. Formulas show which atoms are joined, and no multiple bonds.", "method": {"program": "PySCF 2.15.1, in Gaussian basis sets with density fitting. Elements beyond Kr have scalar-relativistic core potentials, and lighter ones no relativity.", "search": "The learned potential OrbMol-v2 searched each molecule's shapes, conformers and spins. It sought the path from random guesses with the bonds half made, and by drawing the free molecules together, and followed each saddle down on both sides. Isomers of one complex are taken to interconvert freely.", "structures": "The lowest few forms of each molecule and the lowest path's saddles were relaxed in ωB97X-D3(BJ), in def2-TZVP with def2-SVP on C and H. So were that path's intermediates, and the reactants' complex and the deepest one where the potential binds them by over 34 kJ/mol, in one whole spin. That functional also gave the harmonic vibrations (by finite differences), the dipoles, the Mayer bond orders and the Hirshfeld charges, whose free atoms are spherical, spin-restricted Hartree–Fock ones."}, "no_result": "No minimum was found in which RhH2(CH3O)(PF3)3 stays as it's written. In ωB97X-D3(BJ) the lowest of its 5 starts relaxed to a form in which a new O–P bond has formed. So no path was sought.", "run_times": ["search over shapes, conformers and spins, with the learned potential OrbMol-v2, 3 runs (6 to 20 atoms): 12 to 153 s each on 4 vCPUs (AMD EPYC).", "ωB97X-D3(BJ) relaxations and vibrations, and single points in four functionals, in PySCF, 2 runs (14 to 20 atoms): 2,418 to 5,583 s each on 32 vCPUs (AMD EPYC).", "ωB97X-D3(BJ) relaxations and vibrations, and single points in four functionals, in PySCF (6 atoms): 31 s on 4 vCPUs (AMD EPYC)."]}